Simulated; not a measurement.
{"subject": "Diffusion of C along the coincidence interface of Mo(001) with TiN(001)", "series": ["Solutes and the host's own atoms diffusing along the coincidence interface of Mo(001) with TiN(001), in which the moving element changes", "Diffusion of C along interfaces of Mo (bcc), in which the liner or cap changes"], "method": "Plane-wave PAW r²SCAN, at a cutoff of 510 eV, with no spin–orbit coupling, zero-point energy, tunnelling or entropy. The periodic cell has 146 sites and one defect, 8.9 Å from its images. Its size is fixed, as are the atoms at its second interface, 15.0 Å away through the Mo and 8.6 Å on the other side. The perfect crystal's cell has 128 sites, and meshes that are about as dense. A learned potential proposed the defect's forms and the hops between them, some of several atoms at once, from 4.5 Å into the Mo, where heights are negative, to 1.0 Å beyond the interface. The guest wasn't tried on the sites of the TiN or inside that, where it may lie lower. An optimiser of ours then relaxed on r²SCAN's forces the forms that might be lowest, and the forms and saddles of the lowest routes, aiming at 0.03 eV/Å, on 5 k-points and with a Gaussian smearing of 0.25 eV. Those runs had no spin. For some lesser hop it found only a path that stays under the route's top, and no saddle. Hops in which atoms pass from site to site in a ring round the cell were left out. Each relaxed hop was traced from end to end, in steps that move no atom by more than about 1 Å, so a short one may have no points but its ends and its top. No frequencies were calculated. Each energy is a single point on 33 k-points, with a search for lower electronic states, extrapolated from a smearing of 0.15 eV. There the program solves a few k-points and interpolates to the rest, and the search's trials take a coarser mesh. The other methods are such single points on r²SCAN's deciding structures, on 33 k-points, scaled to their own volume of Mo: PBEsol (480 eV, lengths × 0.9932) and RPBE (480 eV, lengths × 1.008). Lengths, charges and moments are r²SCAN's. A route is a chain of hops that carries C on without end, at least partly along the named direction, and its migration barrier is its highest point over that defect's lowest form. Each activation energy counts from the lowest state in its own cell, so where the interface binds the mover it can have a higher one than the crystal and still carry more. An activation energy adds the cost of forming that defect from the lowest state of C in the same cell, with the host's atoms taken from or given to the perfect crystal. C was made to travel only as an interstitial.", "known_errors": "In random cases without a gap, a second search, twice as hard and on another potential, changed the easiest direction's value by 0.03 eV on average (2% of the mean value), and by over 0.1 eV in 4 of 32, and the other direction's by 0.02 eV on average (1% of the mean value), and by over 0.1 eV in 3 of 32. In tests, mostly of metals' grain boundaries, a new search in a cell of about twice the area changed the easiest direction's value by 0.15 eV on average (8% of the mean value), and by over 0.1 eV in 7 of 12, and the other direction's by 0.13 eV on average (6% of the mean value), and by over 0.1 eV in 3 of 11. One ordered boundary or interface at 0 K isn't a real one, which is more disordered and has many routes.", "lab_check": "This sort missed its lab check, of activation energies along wires' interfaces. Differences between liners or caps were off by 0.39 eV, or 128% of their measured size. Real liners and caps are often amorphous, and ours are crystals.", "clean_interface": {"method": "r²SCAN", "surface_cells_of_wire_and_partner": [8, 9], "angle_between_their_shortest_lattice_vectors_deg": 45.0, "wire_strain_percent": 0, "partner_principal_strains_percent": [-0.7, -0.7], "wire_thickness_A": 15.0, "partner_thickness_A": 8.7, "wire_atoms_in_a_full_layer": 8, "wire_atoms_added_at_the_interface": 2, "wires_outer_layers": [{"atoms": 10, "spacing_from_the_partners_first_layer_A": 2.23}], "pairs_across_the_interface": {"Mo-N": {"shortest_A": 2.03, "within_2.7_A": {"pairs_per_nm2": 11.3, "mean_A": 2.19}}, "Mo-Ti": {"shortest_A": 2.56, "within_3.77_A": {"pairs_per_nm2": 46.6, "mean_A": 3.04}}}, "work_of_separation_J_m2": 2.38, "parted_face": "The faces keep the interface's own arrangement or number of atoms, so they aren't both perfect.", "work_of_adhesion_against_a_perfect_face_J_m2": 2.26, "work_of_parting_one_layer_within_the_wire_J_m2": 4.89, "found_by": "learned potentials' searches over translations and the number of the wire's atoms, with the lowest forms relaxed in r²SCAN. The orientation and termination were chosen, and the interface was kept sharp."}, "in_the_perfect_crystal": [{"defect": "C on a site", "searched": {"PET-MAD": {"starts": 5, "forms": 1}, "r²SCAN": {"forms": 1}}, "forms": [{"form": "A", "C": {"neighbours_A": {"Mo": [2.12, 2.12, 2.12, 2.12, 2.12]}, "next_atom_beyond_those_A": 3.42, "Voronoi_volume_A3": 13.0, "from_the_nearest_Mo_site_A": 1.31, "Bader_charge_e": -1.35}, "over_the_lowest_form_eV": {"r²SCAN": 0.0}}], "lowest_form_over_the_lowest_state_of_C_here_eV": {"r²SCAN": 1.39, "PBEsol": 1.29, "RPBE": 1.24}}, {"defect": "C as an interstitial", "searched": {"PET-MAD": {"starts": 18, "forms": 1, "paths": 9}, "r²SCAN": {"forms": 1, "paths": 1}}, "forms": [{"form": "A", "C": {"neighbours_A": {"Mo": [1.94, 1.94, 2.18, 2.18, 2.18, 2.18]}, "next_atom_beyond_those_A": 3.54, "Voronoi_volume_A3": 9.2, "Bader_charge_e": -1.55}, "over_the_lowest_form_eV": {"r²SCAN": 0.0}}], "lowest_form_over_the_lowest_state_of_C_here_eV": {"r²SCAN": 0.0, "PBEsol": 0.0, "RPBE": 0.0}, "main_hops": [{"hop": 1, "between_forms": ["A", "A"], "atoms_that_move_A": [["C", 1.58]], "C_at_the_top": {"neighbours_A": {"Mo": [1.98, 1.99, 1.99, 1.99]}, "next_atom_beyond_those_A": 2.82, "Voronoi_volume_A3": 10.2, "Bader_charge_e": -1.39}, "top_over_its_two_ends_eV": {"r²SCAN": [1.32, 1.32]}, "top_over_the_lowest_form_eV": {"r²SCAN": 1.32}}], "lowest_route_in_any_direction": {"hops_in_a_repeat": 2, "repeat_A": 3.15, "highest_hop": 1, "migration_barrier_eV": {"r²SCAN": 1.32, "PBEsol": 1.33, "RPBE": 1.24}}}], "at_the_interface": [{"defect": "C on a site", "searched": {"PET-MAD": {"starts": 29, "forms": 14}, "r²SCAN": {"forms": 5}}, "forms": [{"form": "A", "C": {"height_A": -1.1, "neighbours_A": {"Ti": [2.11], "Mo": [2.12, 2.13, 2.14, 2.14, 2.18]}, "next_atom_beyond_those_A": 2.91, "Voronoi_volume_A3": 9.8, "from_the_nearest_Mo_site_A": 1.86, "Bader_charge_e": -1.63}, "host_atoms_well_off_their_sites": 1, "over_the_lowest_form_eV": {"r²SCAN": 0.0}}], "lowest_form_over_the_lowest_state_of_C_here_eV": {"r²SCAN": 0.6, "PBEsol": 0.92, "RPBE": 0.53}}, {"defect": "C as an interstitial", "searched": {"PET-MAD": {"starts": 167, "forms": 90, "paths": 558}, "r²SCAN": {"forms": 19, "paths": 12, "further_tops_looked_at": 57}}, "forms": [{"form": "A", "C": {"height_A": -1.29, "neighbours_A": {"Mo": [2.03, 2.07, 2.28, 2.29, 2.31, 2.31], "Ti": [2.34]}, "next_atom_beyond_those_A": 3.03, "Voronoi_volume_A3": 10.2, "Bader_charge_e": -1.54}, "over_the_lowest_form_eV": {"r²SCAN": 0.0}}, {"form": "B", "C": {"height_A": -1.29, "neighbours_A": {"Mo": [2.02, 2.07, 2.28, 2.29, 2.32, 2.32], "Ti": [2.34]}, "next_atom_beyond_those_A": 3.03, "Voronoi_volume_A3": 10.2, "Bader_charge_e": -1.54}, "over_the_lowest_form_eV": {"r²SCAN": 0.01}}, {"form": "C", "C": {"height_A": -2.58, "neighbours_A": {"Mo": [2.12, 2.12, 2.16, 2.22, 2.22, 2.33, 2.34]}, "next_atom_beyond_those_A": 3.53, "Voronoi_volume_A3": 9.9, "Bader_charge_e": -1.54}, "over_the_lowest_form_eV": {"r²SCAN": 0.12}}, {"form": "D", "C": {"height_A": -3.03, "neighbours_A": {"Mo": [2.07, 2.07, 2.1, 2.1, 2.16, 2.17]}, "next_atom_beyond_those_A": 3.5, "Voronoi_volume_A3": 9.6, "Bader_charge_e": -1.55}, "over_the_lowest_form_eV": {"r²SCAN": 0.31}}, {"form": "E", "C": {"height_A": -2.41, "neighbours_A": {"Mo": [2.13, 2.2, 2.24, 2.26, 2.27, 2.39, 2.43, 2.71]}, "next_atom_beyond_those_A": 3.29, "Voronoi_volume_A3": 10.6, "Bader_charge_e": -1.47}, "atoms_between_sites": ["C", "Mo"], "host_atoms_well_off_their_sites": 1, "over_the_lowest_form_eV": {"r²SCAN": 0.79}}, {"form": "F", "C": {"height_A": -4.26, "neighbours_A": {"Mo": [2.06, 2.09, 2.13, 2.14, 2.19, 2.26]}, "next_atom_beyond_those_A": 3.05, "Voronoi_volume_A3": 10.1, "Bader_charge_e": -1.49}, "atoms_between_sites": ["C", "Mo"], "host_atoms_well_off_their_sites": 1, "over_the_lowest_form_eV": {"r²SCAN": 0.81}}], "lowest_form_over_the_lowest_state_of_C_here_eV": {"r²SCAN": 0.0, "PBEsol": 0.0, "RPBE": 0.0}, "main_hops": [{"hop": 1, "between_forms": ["D", "F"], "atoms_that_move_A": [["C", 1.97]], "C_at_the_top": {"height_A": -3.65, "neighbours_A": {"Mo": [2.01, 2.02, 2.08, 2.15]}, "next_atom_beyond_those_A": 2.62, "Voronoi_volume_A3": 10.7, "Bader_charge_e": -1.36}, "top_over_its_two_ends_eV": {"r²SCAN": [1.23, 0.73]}, "top_over_the_lowest_form_eV": {"r²SCAN": 1.54}}, {"hop": 2, "between_forms": ["E", "C"], "atoms_that_move_A": [["C", 3.02]], "C_at_the_top": {"height_A": -2.56, "neighbours_A": {"Mo": [1.98, 2.03, 2.15, 2.28, 2.28]}, "next_atom_beyond_those_A": 2.71, "Voronoi_volume_A3": 11.0, "Bader_charge_e": -1.42}, "top_over_its_two_ends_eV": {"r²SCAN": [1.24, 1.91]}, "top_over_the_lowest_form_eV": {"r²SCAN": 2.03}}], "lowest_route_along_[010]": {"hops_in_a_repeat": 6, "repeat_A": {"[010]": 6.3, "[-100]": 6.3}, "highest_hop": 2, "migration_barrier_eV": {"r²SCAN": 2.03, "PBEsol": 1.97, "RPBE": 1.84}}, "lowest_route_along_[-100]": {"hops_in_a_repeat": 6, "repeat_A": {"[010]": 6.3, "[-100]": 6.3}, "highest_hop": 2, "migration_barrier_eV": {"r²SCAN": 2.03, "PBEsol": 1.97, "RPBE": 1.84}}}], "result": {"in the perfect crystal": {"carried_in_r²SCAN_by": "C as an interstitial", "activation_energy_eV": {"r²SCAN": 1.32, "PBEsol": 1.33, "RPBE": 1.24}}, "along [010]": {"carried_in_r²SCAN_by": "C as an interstitial", "activation_energy_eV": {"r²SCAN": 2.03, "PBEsol": 1.97, "RPBE": 1.84}}, "along [-100]": {"carried_in_r²SCAN_by": "C as an interstitial", "activation_energy_eV": {"r²SCAN": 2.03, "PBEsol": 1.97, "RPBE": 1.84}}, "segregation_energy_eV_negative_if_bound": {"r²SCAN": -2.25, "PBEsol": -2.23, "RPBE": -2.01}, "easiest_top_over_the_lowest_state_in_the_perfect_crystal_eV": {"r²SCAN": -0.22, "PBEsol": -0.26, "RPBE": -0.17}, "easiest_direction_less_the_perfect_crystal_eV": {"r²SCAN": 0.71, "PBEsol": 0.63, "RPBE": 0.59}, "agreement": "The methods agree on the sign. In r²SCAN, PBEsol and RPBE the activation energy is higher along the interface. They span 0.12 eV, or 17% of the largest.", "with_the_segregation_energy_counted": {"about": "That difference plus the segregation energy is the change in the activation energy of the flux of C, while it's dilute and in equilibrium with the perfect crystal. A strongly bound one soon fills its sites, and then gains less.", "easiest_direction_less_the_perfect_crystal_eV": {"r²SCAN": -1.54, "PBEsol": -1.6, "RPBE": -1.41}, "agreement": "The methods agree on the sign. In r²SCAN, PBEsol and RPBE that flux has a lower activation energy along the interface. They span 0.19 eV, or 12% of the largest."}, "log10_rates": {"about": "The common logarithm of (kT/h) exp(−E/kT), per second, with that activation energy as E. The prefactor is assumed, and entropies and correlation are left out, so it may be off by a few powers of ten.", "at_100_C": {"easiest direction": {"r²SCAN": -14.5, "PBEsol": -13.7, "RPBE": -12.0, "spread": 2.5}, "perfect crystal": {"r²SCAN": -4.9, "PBEsol": -5.1, "RPBE": -3.9, "spread": 1.2}}, "at_400_C": {"easiest direction": {"r²SCAN": -2.1, "PBEsol": -1.6, "RPBE": -0.6, "spread": 1.5}, "perfect crystal": {"r²SCAN": 3.3, "PBEsol": 3.2, "RPBE": 3.9, "spread": 0.7}}}}, "structures": {"of": "C as an interstitial, at the interface, relaxed in r²SCAN", "cell_A": [[6.3013, 6.3013, 0.0], [-6.3013, 6.3013, 0.0], [-0.3913, -0.3913, 23.6406]], "interface_at_z_A": 11.82, "symbols": "Mo Mo Mo Mo Mo Mo Mo Mo Ti N Ti N Ti N Ti N Ti N Ti N Ti N Ti N Ti N Mo Mo Mo Mo Mo Mo Mo Mo Mo Mo Mo Mo Mo Mo Mo Mo Mo Mo Mo Mo Mo Mo Mo Mo Mo Mo Mo Mo Mo Mo Mo Mo Mo Mo Mo Mo Mo Mo Mo Mo Mo Mo Mo Mo Mo Mo Mo Mo Mo Mo Mo Mo Mo Mo Mo Mo Mo Mo Mo Mo Mo Mo Mo Mo Ti N Ti N Ti N Ti N Ti N Ti N Ti N Ti N Ti N Ti N Ti N Ti N Ti N Ti N Ti N Ti N Ti N Ti N Ti N Ti N Ti N Ti N Ti N Ti N Ti N Ti N Ti N Mo Mo C", "lowest_form_A": [[5.86, 5.15, 21.56], [5.78, -4.72, 21.58], [9.35, 1.66, 21.56], [2.71, -1.48, 21.5], [2.71, 1.81, 21.5], [9.28, -1.22, 21.51], [6.01, -1.49, 21.5], [6.02, 1.83, 21.51], [6.43, -4.07, 19.22], [6.33, -6.25, 19.46], [2.11, 0.07, 19.35], [2.19, -2.01, 19.34], [4.27, -2.09, 19.35], [4.25, -4.17, 19.46], [10.57, 0.07, 19.35], [10.54, -2.02, 19.36], [6.41, 4.2, 19.25], [6.34, 2.15, 19.35], [8.4, 2.21, 19.25], [8.48, 0.04, 19.36], [8.42, -2.08, 19.26], [2.19, 2.15, 19.35], [4.27, 2.18, 19.27], [4.27, 0.07, 19.15], [6.38, 0.07, 19.27], [6.35, -2.0, 19.35], [1.26, 0.18, 23.02], [7.54, -2.97, 22.99], [4.39, -2.94, 23.02], [4.39, 0.18, 22.94], [4.39, 3.32, 22.98], [10.68, 0.18, 23.17], [7.52, 0.18, 22.98], [7.53, 3.32, 23.0], [3.22, 2.14, 0.97], [9.49, -1.02, 0.97], [6.36, -1.0, 0.97], [6.35, 2.13, 0.97], [6.36, 5.27, 0.99], [6.37, -4.15, 0.99], [9.49, 2.15, 0.99], [3.21, -1.0, 0.97], [4.78, 3.7, 2.52], [11.08, 0.55, 2.57], [7.92, 0.56, 2.52], [7.93, 3.7, 2.53], [1.64, 0.55, 2.52], [7.93, -2.59, 2.51], [4.78, -2.58, 2.52], [4.78, 0.56, 2.5], [9.5, 2.12, 4.13], [3.21, -1.03, 4.12], [6.36, 5.26, 4.12], [6.36, -4.18, 4.11], [6.36, -1.02, 4.12], [6.36, 2.12, 4.13], [3.21, 2.12, 4.12], [9.51, -1.03, 4.12], [4.78, -2.6, 5.66], [4.78, 0.54, 5.69], [1.64, 0.53, 5.66], [7.94, -2.6, 5.65], [7.94, 0.54, 5.69], [7.94, 3.68, 5.68], [4.78, 3.69, 5.68], [11.07, 0.53, 5.67], [6.36, -1.01, 7.29], [6.35, 2.1, 7.26], [3.23, 2.1, 7.27], [9.51, -1.05, 7.26], [9.49, 2.1, 7.27], [3.2, -1.04, 7.27], [6.36, 5.2, 7.24], [6.36, -4.18, 7.17], [8.07, 0.44, 8.86], [8.01, 3.75, 8.83], [4.7, 3.75, 8.83], [11.26, 0.64, 8.74], [4.88, -2.74, 8.74], [4.64, 0.44, 8.86], [1.46, 0.64, 8.74], [7.84, -2.74, 8.74], [9.1, 2.16, 10.65], [2.28, -0.07, 11.01], [6.36, 4.61, 10.72], [6.36, -3.91, 10.68], [6.36, -0.71, 10.52], [6.37, 1.97, 10.03], [3.62, 2.17, 10.65], [10.44, -0.07, 11.01], [6.36, 2.16, 12.65], [6.36, 0.06, 12.85], [8.4, 0.13, 13.0], [8.47, -2.01, 13.04], [4.31, 4.21, 13.02], [4.24, 2.17, 12.86], [4.32, 0.13, 12.98], [4.25, -2.01, 13.03], [6.36, -2.04, 13.0], [6.36, -4.09, 12.93], [8.42, -4.11, 13.0], [2.14, 0.08, 13.02], [2.11, -2.09, 13.02], [8.48, 2.17, 12.87], [4.3, -4.11, 13.0], [10.57, 0.08, 13.04], [6.36, -6.15, 12.85], [6.36, 4.27, 12.88], [6.36, 0.09, 15.07], [6.36, -2.02, 15.09], [8.46, -2.02, 15.08], [2.17, 2.17, 15.08], [4.28, 2.17, 15.05], [4.25, 0.07, 15.05], [4.26, -2.02, 15.06], [4.25, -4.13, 15.09], [6.36, -4.13, 15.13], [0.06, 0.07, 15.07], [2.14, 0.08, 15.05], [2.16, -2.03, 15.08], [8.44, 2.17, 15.08], [8.47, 0.07, 15.08], [10.58, 0.08, 15.07], [10.56, -2.03, 15.08], [6.36, 4.26, 15.06], [6.36, 2.17, 15.02], [6.34, -2.01, 17.2], [6.36, -4.14, 17.19], [2.18, 2.14, 17.19], [2.14, 0.07, 17.21], [4.25, 0.06, 17.19], [4.26, -2.05, 17.21], [4.26, -4.15, 17.24], [10.57, 0.07, 17.23], [6.34, -6.24, 17.26], [6.36, 4.27, 17.18], [2.17, -2.01, 17.18], [8.46, 2.17, 17.19], [8.49, 0.07, 17.21], [8.46, -2.03, 17.19], [10.56, -2.0, 17.2], [4.26, 2.18, 17.18], [6.34, 2.15, 17.2], [6.37, 0.07, 17.19], [4.09, -1.9, 11.0], [8.62, -1.9, 11.01], [6.36, -5.93, 10.53]], "top_of_the_easiest_route_A": [[5.86, 5.15, 21.56], [5.78, -4.72, 21.58], [9.35, 1.66, 21.56], [2.71, -1.48, 21.5], [2.71, 1.81, 21.5], [9.28, -1.22, 21.51], [6.01, -1.49, 21.5], [6.02, 1.83, 21.51], [6.43, -4.07, 19.22], [6.33, -6.25, 19.46], [2.11, 0.07, 19.35], [2.19, -2.01, 19.34], [4.27, -2.09, 19.35], [4.25, -4.17, 19.46], [10.57, 0.07, 19.35], [10.54, -2.02, 19.36], [6.41, 4.2, 19.25], [6.34, 2.15, 19.35], [8.4, 2.21, 19.25], [8.48, 0.04, 19.36], [8.42, -2.08, 19.26], [2.19, 2.15, 19.35], [4.27, 2.18, 19.27], [4.27, 0.07, 19.15], [6.38, 0.07, 19.27], [6.35, -2.0, 19.35], [1.26, 0.19, 23.02], [7.54, -2.96, 22.98], [4.38, -2.94, 23.02], [4.38, 0.19, 22.94], [4.39, 3.33, 22.98], [10.68, 0.18, 23.17], [7.52, 0.19, 22.98], [7.53, 3.33, 23.0], [3.21, 2.16, 0.96], [9.48, -1.01, 0.97], [6.34, -0.98, 0.96], [6.34, 2.15, 0.96], [6.35, 5.29, 0.99], [6.36, -4.13, 0.98], [9.48, 2.16, 0.99], [3.2, -0.99, 0.97], [4.76, 3.72, 2.51], [11.06, 0.57, 2.57], [7.91, 0.58, 2.51], [7.92, 3.73, 2.53], [1.62, 0.58, 2.51], [7.92, -2.57, 2.5], [4.76, -2.56, 2.52], [4.76, 0.58, 2.49], [9.48, 2.15, 4.14], [3.18, -1.0, 4.11], [6.34, 5.3, 4.12], [6.34, -4.15, 4.09], [6.33, -0.99, 4.1], [6.33, 2.16, 4.12], [3.19, 2.16, 4.11], [9.48, -0.99, 4.14], [4.73, -2.58, 5.65], [4.73, 0.58, 5.67], [1.62, 0.56, 5.64], [7.92, -2.56, 5.63], [7.89, 0.57, 5.67], [7.91, 3.71, 5.69], [4.75, 3.74, 5.67], [11.05, 0.57, 5.7], [6.26, -1.0, 7.2], [6.28, 2.17, 7.22], [3.22, 2.19, 7.26], [9.45, -0.96, 7.31], [9.45, 2.12, 7.32], [3.17, -1.02, 7.25], [6.36, 5.25, 7.24], [6.38, -4.12, 7.13], [7.62, 0.5, 8.75], [8.01, 3.8, 8.88], [4.66, 3.85, 8.85], [11.44, 0.7, 8.78], [4.88, -2.73, 8.73], [4.59, 0.49, 8.86], [1.54, 0.7, 8.73], [7.78, -2.68, 8.73], [9.09, 2.03, 10.59], [2.3, -0.06, 11.01], [6.42, 4.89, 10.7], [6.42, -4.09, 10.6], [6.27, -0.6, 10.68], [6.27, 2.25, 10.04], [3.52, 2.21, 10.6], [10.6, -0.07, 11.1], [6.38, 2.15, 12.63], [6.36, 0.05, 12.84], [8.42, 0.11, 13.02], [8.48, -2.02, 13.01], [4.33, 4.2, 13.02], [4.24, 2.17, 12.82], [4.31, 0.13, 12.99], [4.26, -2.04, 13.02], [6.37, -2.09, 12.98], [6.37, -4.13, 12.92], [8.42, -4.12, 12.98], [2.18, 0.07, 13.03], [2.12, -2.11, 13.01], [8.49, 2.15, 12.84], [4.31, -4.14, 12.98], [10.59, 0.06, 13.1], [6.4, -6.17, 13.03], [6.38, 4.27, 12.88], [6.36, 0.08, 15.04], [6.36, -2.02, 15.08], [8.46, -2.04, 15.06], [2.18, 2.17, 15.08], [4.29, 2.17, 15.05], [4.26, 0.06, 15.04], [4.27, -2.05, 15.05], [4.26, -4.14, 15.1], [6.37, -4.13, 15.13], [0.07, 0.06, 15.11], [2.17, 0.07, 15.06], [2.17, -2.04, 15.08], [8.45, 2.16, 15.08], [8.47, 0.06, 15.08], [10.58, 0.07, 15.09], [10.57, -2.03, 15.08], [6.37, 4.24, 15.07], [6.37, 2.16, 15.03], [6.34, -2.02, 17.2], [6.36, -4.14, 17.2], [2.18, 2.14, 17.2], [2.15, 0.06, 17.21], [4.26, 0.06, 17.19], [4.26, -2.05, 17.21], [4.26, -4.15, 17.26], [10.57, 0.07, 17.24], [6.35, -6.24, 17.25], [6.36, 4.26, 17.19], [2.18, -2.02, 17.19], [8.46, 2.16, 17.19], [8.49, 0.06, 17.2], [8.46, -2.04, 17.19], [10.57, -2.01, 17.21], [4.27, 2.17, 17.18], [6.35, 2.15, 17.2], [6.37, 0.06, 17.18], [4.09, -1.95, 10.99], [8.61, -1.8, 10.96], [9.52, 0.23, 9.26]]}, "run_times": ["search for forms and paths on the learned potential PET-MAD, 32 runs (128 to 147 atoms): 1 to 1,668 s each on 8 vCPUs (AMD EPYC, AMD EPYC 9755, Intel Xeon).", "search for forms and paths on the learned potential PET-MAD, 3 runs (146 to 147 atoms): 22 to 6,897 s each on 16 vCPUs (AMD EPYC, AMD EPYC 9755).", "r²SCAN relaxations of forms, paths and saddles in the DFT code, 42 runs (128 to 147 atoms): 42 to 10,948 s each on 8 vCPUs (AMD EPYC, AMD EPYC 9755, Intel Xeon, Intel Xeon 6975P-C).", "force constants on the learned potential PET-MAD, from which DFT's optimiser starts, 15 runs (146 to 147 atoms): 34 to 75 s each on 8 vCPUs (AMD EPYC, AMD EPYC 9755, Intel Xeon).", "r²SCAN relaxations of forms, paths and saddles in the DFT code, 37 runs (146 to 147 atoms): 11 to 119 s each on one H100.", "r²SCAN single point, with a search for lower electronic states, in the DFT code, 12 runs (128 to 147 atoms): 37 to 67 s each on one H100.", "PBEsol stresses of the perfect crystal, for its lattice, in the DFT code (1 atoms): 5 s on 16 vCPUs (AMD EPYC).", "PBEsol single point, with a search for lower electronic states, in the DFT code, 7 runs (128 to 147 atoms): 25 to 35 s each on one H100.", "RPBE stresses of the perfect crystal, for its lattice, in the DFT code (1 atoms): 4 s on 16 vCPUs (AMD EPYC).", "RPBE single point, with a search for lower electronic states, in the DFT code, 7 runs (128 to 147 atoms): 18 to 28 s each on one H100.", "r²SCAN single point, with a search for lower electronic states, in the DFT code (146 atoms): 46 s on one H200.", "PBEsol single point, with a search for lower electronic states, in the DFT code (146 atoms): 37 s on one H200.", "RPBE single point, with a search for lower electronic states, in the DFT code (146 atoms): 33 s on one H200.", "r²SCAN single point, with a search for lower electronic states, in the DFT code (128 atoms): 387 s on 16 vCPUs (AMD EPYC).", "PBEsol single point, with a search for lower electronic states, in the DFT code (128 atoms): 217 s on 16 vCPUs (AMD EPYC).", "RPBE single point, with a search for lower electronic states, in the DFT code (128 atoms): 160 s on 16 vCPUs (AMD EPYC)."]}